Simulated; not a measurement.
{"formula": "Ce8TaS17", "space_group": "C2/m", "property": "band gap", "method": {"name": "HSE06, without phonons or spin–orbit coupling", "program": "The DFT code, with its own PAW data", "known_error": "We have no test on such magnets, and in our tests on 44 magnetic insulators of 3d metals HSE06 missed the measured gap by 0.7 eV on average."}, "notes": ["HSE06 with spin–orbit coupling isn't set up here for magnets.", "Spin–orbit coupling, which is left out, splits a partly filled f shell, and may change this gap markedly.", "The remaining notes are on the crystal's structure and ground state.", "r²SCAN leaves the 4f electron of trivalent Ce at the Fermi level, which can make an insulator a metal. A partly filled 4f shell has several states in r²SCAN, and a calculation can end in one that is up to 0.1 eV per atom above the lowest.", "r²SCAN can give a metal moments that are too large, or that the real one lacks, and can choose the wrong order."], "caution": "The crystal's structure or ground state is in some doubt; see the notes after the results.", "structure": {"cell": {"a": 13.454, "b": 8.638, "c": 10.618, "beta": 100.54}, "sites": [["Ce", "4i", 0.2088, 0, 0.4605], ["Ce", "4i", 0.3212, 0, 0.9764], ["Ce", "8j", 0.0589, 0.2465, 0.7006], ["Ta", "2a", 0, 0, 0], ["S", "2c", 0, 0, 0.5], ["S", "4i", 0.0611, 0, 0.2262], ["S", "4i", 0.208, 0, 0.721], ["S", "4i", 0.3023, 0, 0.2467], ["S", "4i", 0.4813, 0, 0.8317], ["S", "8j", 0.1285, 0.1896, 0.9715], ["S", "8j", 0.128, 0.3007, 0.4658]], "relaxed_in": "r²SCAN", "starting_structure": "a guess, made by putting other elements into another crystal's structure, and relaxing or resizing it with learned potentials"}, "values": {"band_gap_eV": 0.33, "gap_type": null, "least_direct_gap_eV": null, "band_gap_with_spin_orbit_eV": null, "sizes_of_the_largest_moments_within_atomic_spheres_μB": {"Ce": 0.95, "S": 0.23}}, "ground_state": {"method": "r²SCAN", "program": "dft", "energy_above_hull_meV_per_atom": 6, "band_gap_eV": 0.0, "band_gap_with_spin_orbit_eV": 0.0, "magnetic_order": "ferromagnetic", "kind_of_order_is_decided_in_this_method": false}, "notes_on_the_results": {"notes": ["By itself the majority spin has a gap of 0.35 eV, and the minority spin one of 1.13.", "The band edges were sought over the whole zone, but the least direct gap wasn't.", "HSE06's state is the lowest that the DFT code found in a search among other orbitals, spin states and valences, in the ground state's cell and magnetic order.", "It lies 9.8 meV per atom below the state that HSE06 reaches without a search, which has no gap.", "That search began from the moments of a lower state that a first one had met.", "Atoms of Ce whose moments are alike in size in r²SCAN, at about 0.53 μB, have from 0.02 to 0.83 μB in it.", "Its electrons have less symmetry than the structure, which wasn't relaxed in that state.", "A distortion would probably widen the gap.", "Another start gave a gap of 1.00 eV on the k-mesh, and ended only 1.5 meV per atom higher, so the result hangs on a very small difference in energy.", "The search can miss a lower state, and doesn't try orders of the charges or orbitals that need a larger cell.", "The gap is from a k-mesh of 30 points, and changes by under 1% on one of 84.", "The remaining notes are on the crystal's structure and ground state.", "The magnetic order is undecided, since the lowest states are too close to rank with confidence."]}, "run_times": {"this_property": ["HSE06 single point (26 atoms, 30 k-points, spin-polarised): 5.2 min on 16 vCPUs (Intel Xeon).", "HSE06 first search for a lower state of the electrons (26 atoms, 30 k-points, spin-polarised): 2.1 h on 16 vCPUs (Intel Xeon).", "HSE06 single point from a lower state's moments (26 atoms, 30 k-points, spin-polarised): 7.3 min on 16 vCPUs (Intel Xeon).", "HSE06 search for a lower state of the electrons (26 atoms, 30 k-points, spin-polarised): 22 min on 16 vCPUs (Intel Xeon).", "HSE06 single point with a search for the band edges (26 atoms, 30 k-points, spin-polarised): 73 s on 16 vCPUs (Intel Xeon).", "HSE06 single point with a search for the band edges, on a denser k-mesh (26 atoms, 84 k-points, spin-polarised): 23 min on 16 vCPUs (Intel Xeon).", "Together these used 49 vCPU-hours."]}}